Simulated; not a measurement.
{"formula": "ZnGaCr4Se8", "space_group": "F-43m", "property": "plasma frequency and Fermi velocity", "method": {"name": "r²SCAN", "program": "The DFT code and BoltzTraP2 26.3.1", "known_error": "In our tests on 28 metals, its plasma frequencies missed the measured ones by 13% in the median and were mostly too high, most of all in the magnets Fe and FeSn, at 1.7 and 2.6 times the measured."}, "notes": ["BoltzTraP2 interpolated the bands from 35 irreducible k-points. The sums over the Fermi surface are at 300 K, without spin–orbit coupling. The plasma frequency is Drude's, unscreened. All electrons are taken to have one mean free path λ, which isn't calculated. Correlations that make electrons heavier are left out.", "These are the figures of the magnetic order that is given, and can change much with that order.", "The remaining notes are on the crystal's structure and ground state.", "Without a U, r²SCAN can turn an insulating sulfide or selenide with moments into a metal, as r²SCAN did GaV₄S₈ in our tests, though most such metals had no gap in HSE06 either.", "r²SCAN can give a metal moments that are too large, or that the real one lacks, and can choose the wrong order."], "structure": {"cell": {"a": 10.603}, "sites": [["Zn", "4a", 0, 0, 0], ["Ga", "4c", 0.25, 0.25, 0.25], ["Cr", "16e", 0.6268, 0.6268, 0.6268], ["Se", "16e", 0.3846, 0.3846, 0.3846], ["Se", "16e", 0.8659, 0.8659, 0.8659]], "relaxed_in": "r²SCAN", "starting_structure": "a guess, made by putting other elements into another crystal's structure, and relaxing or resizing it with learned potentials"}, "values": {"plasma_frequency_eV": 1.74, "rms_fermi_velocity_1e5_m_per_s": 2.46, "resistivity_times_mean_free_path_1e-16_ohm_m2": 46.5, "spin_polarisation_of_current_percent": 21}, "ground_state": {"method": "r²SCAN", "program": "dft", "energy_above_hull_meV_per_atom": 18, "magnetic_order": "ferromagnetic"}, "notes_on_the_results": {"notes": ["The mean plasma frequency is 1.35 eV for the majority spin and 1.09 eV for the minority spin, which add in squares. In these sums the two spins have 0.38 and 0.03 states per eV and atom, with root-mean-square velocities of 1.97 and 6.19 × 10⁵ m/s. With one relaxation time, the current's spin polarisation is 21%, in favour of the majority spin."]}, "run_times": {"this_property": ["r²SCAN single point with band energies, 3 runs (14 atoms, 8×8×8 k-mesh, spin-polarised): from 17 s (bands at 35 k-points) to 90 s (bands at 320 k-points) on 16 vCPUs (AMD EPYC), summing to 2.2 min.", "BoltzTraP2, band interpolation and Boltzmann transport, 2 runs (14 atoms, 6 bands): 3 s (20 irreducible k-points) and 3 s (35 irreducible k-points) on 4 vCPUs (AMD EPYC).", "Together these used 35 vCPU-minutes."]}}